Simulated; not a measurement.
{"formula": "Y7MnCl12", "space_group": "R-3", "property": "magnetic ground state among collinear orders", "method": {"name": "r²SCAN+rVV10", "program": "dft", "known_error": "On insulators without a U in our tests, it told rightly whether a magnet has a net moment or is an antiferromagnet in 124 of 135, missed measured ordered moments by 0.4 μB on average, and gave an order to 9 of 22 that really have none. Its competing phases and elements may have used any of our builds. Put on one zero, their energies agreed within 0.13 meV per atom in nine of ten, but about one magnetic run in fifty ended in another state."}, "notes": ["The moments are spins alone, and a site's is that within a sphere whose radius is about 0.4 of its atom's shortest bond.", "A label such as Y2 counts that element's sites, in the structure's order.", "Without a U, the gap in r²SCAN+rVV10 of a compound with moments on an open d shell can be several times too narrow."], "caution": "Some of these results are doubtful; see the notes after them.", "structure": {"cell": {"a": 13.974, "c": 9.743}, "sites": [["Y", "3a", 0, 0, 0], ["Y", "18f", 0.0425, 0.171, 0.3482], ["Mn", "3b", 0, 0, 0.5], ["Cl", "18f", 0.0189, 0.5841, 0.1578], ["Cl", "18f", 0.045, 0.1731, 0.8433]], "relaxed_in": "r²SCAN+rVV10", "starting_structure": "a guess, made by putting other elements into a known structure and scaling its cell"}, "values": {"magnetic_order": "antiferromagnetic", "kind_of_order_is_decided_in_this_method": true, "net_moment_μB_per_formula_unit": 0.0, "site_moments_μB": {"Y2": [0.04, -0.04], "Mn": [2.78, -2.78]}, "list_of_orders": [{"order": "the ground state's order (spins opposed in all of the Mn–Mn pairs at 8.70 Å)", "energy_meV_per_magnetic_atom": -6.0}, {"order": "spins opposed in 2/3 of the Mn–Mn pairs at 8.70 Å", "energy_meV_per_magnetic_atom": -4.1}, {"order": "spins opposed in 1/3 of the Mn–Mn pairs at 8.70 Å", "energy_meV_per_magnetic_atom": -2.2}, {"order": "parallel spins", "energy_meV_per_magnetic_atom": 0}]}, "ground_state": {"method": "r²SCAN+rVV10", "program": "dft", "energy_above_hull_meV_per_atom": 78}, "notes_on_the_results": {"notes": ["By their coarse meshes of k-points, the list's energies can be several meV off.", "Spins are opposed in all of the Mn–Mn pairs at 8.70 Å and in all at 9.74 Å. The spins form alternating (001) layers, 3.2 Å apart. With its spins parallel, the net moment is 2.00 μB per formula unit, which counts the spin outside the spheres too.", "This is the lowest state found from five collinear starts. The list's distances and energies, per Mn, are from rougher runs with fewer k-points, on the structure relaxed from parallel spins. With the full k-points, and relaxed only where that promised a gain, this state lies 6.1 meV per Mn below parallel spins. Relaxing this order promised next to no gain, so its structure is the one to which the parallel start relaxed. The list leaves out the state without moments, which lies at +529."]}}